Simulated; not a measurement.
{"material": "Pbcn W₂C(101) on P6₃/mmc MnTe(0001)", "family": "metals on semiconductors and insulators", "design": {"substrate": "MnTe", "film": "W2C", "fit": 1}, "method": "One abrupt interface between two stoichiometric slabs in vacuum, at 0 K, with the film strained to the substrate. Indices are on the axes of each space group's standard setting. Each crystal was relaxed beforehand in r²SCAN+rVV10 in VASP. The learned potential PET-MAD ranked its faces and endings, and with D3 chose the arrangement, and but for magnetic metals and some other magnets set the film's thinning and inner displacements and each slab's far face, which DFT holds as they are. r²SCAN+rVV10 in our DFT code (PAW, 480 eV, dipole correction) relaxed up to 6 Å on each side of the interface, and the same atoms of each slab alone, for up to three pairs of endings. The values are those of the pair with the highest work of separation less the cost of its two cuts, which is the potential's less what the bare slabs gain in DFT. Band edges are those of the unstrained bulk crystals in HSE06, plus any spin–orbit shift from r²SCAN in VASP, lined up by the atoms' potentials in each slab's middle, and followed to the interface along any field there.", "check_against_measurements": {"summary": "The barriers were compared with published measurements on 249 pairs, whatever face was measured and with a pair's two barriers related by its measured gap, and were 0.45 eV off for electrons and 0.53 for holes (root mean square), with the largest misses on wide gaps. Their differences between two substrates under one metal beat predicting none, though for electrons only narrowly without the gaps of over 5 eV, but those between two metals on one substrate didn't: they were 0.44 eV off against 0.38, though 70% of those measured at 0.2 eV or more had the right sign. The works were compared with those of 62 pairs, mostly from liquid drops on ceramics or glass and then raised by 28% (the median by which the solid metals' calculated surface energies exceed their liquids' measured surface tensions), and were 0.76 J/m² too high on average, most of all on nitrides, SiC and diamond, and their differences were worse than predicting none (1.04 against 0.54 J/m²). The dipole is unchecked. Where two metals' barriers were calculated to differ by 0.65 eV or more, the measured difference was typically a third of that, so a ranking of metals is the calculation's, and may not hold in real contacts. The 25 electron barriers that were calculated at 0.6 eV or less, with 1.5 eV or more for holes, were 0.5 eV too low on average. About a fifth of the library was added after this comparison: most of its magnets, ordered alloys and semimetals, every crystal of over 24 atoms, and those with Pr, Nd or a noble gas. Eleven electron barriers with those metals, seven of them Cr's, were then 0.77 eV off, or 0.43 without Cr on BN, which was 2.2 eV too low. Three more were stopped unfinished.", "properties": {"electron barrier": {"bar": "missed, with an error in a change of substrate of 0.63 eV, against a bar of 0.40 and 1.31 for predicting no change", "least_change_taken_as_resolved": "0.65 eV"}, "hole barrier": {"bar": "missed, with an error in a change of substrate of 0.80 eV, against a bar of 0.40 and 1.71 for predicting no change", "least_change_taken_as_resolved": "0.8 eV"}}, "failed": {"a barrier's change between two metals on one substrate": "an error of 0.44 eV, against a bar of 0.40 and 0.38 for predicting no change", "work of separation": "an error in a change of 1.04 J/m², against a bar of 0.45 and 0.54 for predicting no change"}}, "known_limit": "Against measurements of liquid metals on crystals with a gap, this method's works of separation did worse than predicting no change. They are those of ideal, clean faces, and can be many times the measured ones, above all on diamond, SiC and nitrides.", "warnings": ["HSE06 can miss a magnet's gap by over 1 eV. It makes those of iron(III)'s and chromium(III)'s oxides too wide, and those of manganese(II)'s compounds too narrow.", "Nothing tests how far the two crystals would react in time, or whether this interface could be grown. Other faces, endings or oxygen contents can give very different values."], "caution": "Some of these results are doubtful; see the notes after them.", "substrate": {"formula": "MnTe", "space_group": "P6_3/mmc", "lattice_lengths_A": [4.113, 4.113, 6.571], "face": "(0001)", "cells_in_the_ending": 2, "outer_planes_before_relaxing": "Te, Mn₂ at 1.6 Å", "on_the_relaxed_bare_face": "each element's outermost atom lies at a depth of 0.0 Å for Te and 1.5 Å for Mn", "space_group_note": "The group is that without the spins. The cell was relaxed in a magnetic order of lower symmetry.", "hse06_gap_eV": 1.07, "r2scan_rvv10_gap_without_spin_orbit_coupling_eV": 0.75, "spin_orbit_coupling_included": true, "bare_ionisation_energy_eV": 5.46, "bare_electron_affinity_eV": 4.4}, "film": {"formula": "W2C", "space_group": "Pbcn", "lattice_lengths_A": [4.705, 6.063, 5.194], "face": "(101)", "cells_in_the_ending": 1, "outer_planes_before_relaxing": "W₂, WC₂ at 0.4 Å, W at 0.6 Å, W₂ at 1.8 Å", "on_the_relaxed_bare_face": "each element's outermost atom lies at a depth of 0.0 Å for C and 0.2 Å for W", "note": "The lattice lengths are the unstrained crystal's, and the bare levels the strained film's.", "bare_work_function_eV": 4.5}, "fit": "2 cells of W₂C(101) on 6 of MnTe(0001), with [10-1] along [01-10], in 87.9 Å² and 168 atoms; the film is strained by +1.8% and +1.6% in the plane and −1.2% along its normal", "values": {"electron_barrier_eV": 0.95, "hole_barrier_eV": 0.12, "work_of_separation_J_per_m2": 2.03, "shortest_distance_across_A": 2.07, "interface_dipole_eV": -0.85}, "standard_errors": {"electron_barrier_eV": 0.2, "hole_barrier_eV": 0.2, "interface_dipole_eV": 0.2}, "definitions": {"electron_barrier_eV": "The substrate's conduction edge less the Fermi level.", "hole_barrier_eV": "The Fermi level less the substrate's valence edge.", "work_of_separation_J_per_m2": "The energy to part the interface into two relaxed slabs, with the film still strained.", "shortest_distance_across_A": "The shortest distance between an atom of the substrate and one of the film.", "interface_dipole_eV": "How far joining raises the film's levels against the substrate's, from where a common vacuum level puts them.", "standard_errors": "Rough allowances for tied endings, a field in a slab, charge in r²SCAN's bands or a semimetal's gap on the k-mesh. They aren't statistical, and leave out the method's own error."}, "search": ["the learned potential PET-MAD, with D3's dispersion, relaxed 48 placings of 3 pairs of endings, and has a work of separation of 1.78 J/m² for this one", "MnTe(0001) is made neutral by a partly filled outer plane, and ends, before relaxing and in 2 cells of its face, in Te, Mn₂ at 1.6 Å", "W₂C ends, before relaxing and in one cell of its face, in W₂, WC₂ at 0.4 Å, W at 0.6 Å, W₂ at 1.8 Å", "the potential has no spin, and was given Mg in place of Mn"], "other_endings": ["in the same DFT with W₂C ending in W, W₂ at 1.2 Å, WC₂ at 1.5 Å, W at 1.7 Å (the cut goes through a plane of W₂, and leaves it partly filled, with W), which ranks 0.20 J/m² behind: electron barrier 1.00 eV, hole barrier 0.07 eV, dipole −1.13 eV and work of separation 1.89 J/m², with a bare work function of 4.26 eV for W₂C and C–Mn nearest across (its joined cell's furthest atom, of Mn, moved 2.05 Å; less sure, for charge in r²SCAN's own bands and a rearranged joined cell)", "in the same DFT with W₂C ending in WC₂, W₂ at 0.5 Å, W₂ at 1.7 Å, WC₂ at 2.1 Å (the cut goes through a plane of W₂C₂, and leaves it partly filled, with WC₂), which ranks 0.48 J/m² behind: electron barrier 0.71 eV, hole barrier 0.36 eV, dipole −0.54 eV and work of separation 1.63 J/m², with a bare work function of 4.57 eV for W₂C and C–Mn nearest across (its joined cell's furthest atom, of Te, moved 3.30 Å; less sure, for a rearranged joined cell)"], "bonding": "shortest distance across 2.07 Å (C–Mn, the film's atom first); contacts within 1.17 times their covalent radii and 0.7 Å of both atoms' shortest: C–Mn 2.3 per nm² at 2.07–2.14 Å, W–Te 12.5 per nm² at 2.74–3.31 Å, W–Mn 6.8 per nm² at 2.78–3.27 Å", "magnetism": ["bulk MnTe is antiferromagnetic, with 4.3 µB on Mn, which came lowest from 6 collinear starts in VASP's r²SCAN before it was relaxed, by 33 meV for each magnetic atom; longer and non-collinear orders weren't tried, and the real crystal's may differ", "in our DFT code's spheres, which differ from VASP's, its magnetic atoms nearest the interface have 3.7 µB on Mn, against 4.4 µB on Mn at the bare face; inside the slab they have 4.4 µB on Mn", "MnTe's cells are counted as magnetic ones, and its slab's moments needn't cancel", "MnTe's spin–orbit shifts are for one arbitrary direction of its spins", "with spins started as in the bulk, the joined cell has 27.1 µB, and its parts 30.0"], "moments_of_the_structures_atoms_bohr_magnetons": [0.0, 4.37, 4.45, -0.02, 0.03, -4.35, -4.42, 0.01, -0.0, 4.36, 4.36, 0.0, 0.0, -4.35, -4.35, -0.0, -0.0, 4.35, 4.35, 0.0, -0.01, -4.32, -4.3, 0.01, 0.02, 4.22, 4.25, -0.0, 0.0, 4.37, 4.45, -0.02, 0.03, -4.35, -4.42, 0.01, -0.0, 4.36, 4.36, 0.0, 0.0, -4.35, -4.35, -0.0, -0.0, 4.35, 4.36, 0.01, 0.0, -4.35, -4.4, -0.03, -0.01, 3.71, 4.19, 0.02, 0.0, 4.37, 4.45, -0.02, 0.03, -4.35, -4.42, 0.01, -0.0, 4.36, 4.36, 0.0, 0.0, -4.35, -4.35, -0.0, -0.0, 4.36, 4.35, 0.0, 0.0, -4.44, -4.34, -0.01, -0.0, 3.67, 4.33, 0.02, 0.0, 0.0, 0.0, 0.0, 0.0, 0.0, 0.0, -0.0, -0.0, -0.0, -0.0, -0.0, 0.0, -0.0, 0.0, 0.0, 0.01, 0.0, -0.0, -0.0, -0.0, -0.0, 0.0, -0.0, -0.0, -0.01, 0.01, 0.0, -0.0, 0.0, -0.0, -0.02, 0.01, -0.0, 0.02, -0.01, -0.04, 0.02, 0.01, -0.02, -0.03, -0.1, -0.0, 0.0, -0.0, -0.0, -0.0, 0.01, -0.0, 0.0, 0.0, 0.0, -0.0, 0.0, 0.0, 0.0, -0.0, 0.0, 0.0, 0.0, 0.0, -0.0, 0.0, 0.0, 0.01, -0.0, -0.0, -0.01, -0.0, 0.0, 0.01, 0.0, -0.0, 0.01, 0.0, 0.0, 0.01, 0.01, 0.03, -0.02, 0.01, -0.02, -0.08, -0.0], "structure": {"cell_A": [[-6.169, -3.562, 0.0], [6.169, -10.685, 0.0], [0.0, 0.0, 50.4]], "symbols": "Te Mn Mn Te Te Mn Mn Te Te Mn Mn Te Te Mn Mn Te Te Mn Mn Te Te Mn Mn Te Te Mn Mn Te Te Mn Mn Te Te Mn Mn Te Te Mn Mn Te Te Mn Mn Te Te Mn Mn Te Te Mn Mn Te Te Mn Mn Te Te Mn Mn Te Te Mn Mn Te Te Mn Mn Te Te Mn Mn Te Te Mn Mn Te Te Mn Mn Te Te Mn Mn Te W W C C W W W W C C W W W W C C W W W W C C W W W W C C W W W W C C W W W W C C W W W W C C W W W W C C W W W W C C W W W W C C W W W W C C W W W W C C W W W W C C W W", "substrate_atoms": 84, "positions_from_the_learned_potential_A": [[-0.29, -9.66, 7.36], [-1.84, -10.56, 9.35], [-0.41, -7.35, 8.9], [0.02, -4.73, 10.56], [-2.06, -8.31, 11.08], [4.02, -7.17, 12.63], [0.09, -7.06, 12.5], [2.06, -5.94, 14.3], [0.0, -9.5, 14.3], [4.11, -7.12, 15.95], [0.0, -7.12, 15.95], [0.0, -4.75, 17.59], [-2.06, -8.31, 17.59], [4.11, -7.12, 19.23], [0.0, -7.12, 19.23], [2.06, -5.94, 20.88], [0.0, -9.5, 20.88], [4.11, -7.12, 22.52], [0.0, -7.12, 22.52], [0.0, -4.75, 24.16], [-2.06, -8.31, 24.16], [4.11, -7.11, 25.75], [-0.18, -7.06, 25.84], [1.98, -5.96, 27.27], [0.03, -9.5, 27.45], [3.91, -6.99, 28.9], [-0.05, -7.03, 29.04], [2.06, -5.87, 30.83], [-2.34, -6.1, 7.36], [-3.9, -7.0, 9.35], [-2.47, -3.79, 8.9], [4.14, -11.86, 10.56], [-4.12, -4.75, 11.08], [1.96, -3.61, 12.63], [-1.96, -3.5, 12.5], [0.0, -2.37, 14.3], [-2.06, -5.94, 14.3], [2.06, -3.56, 15.95], [-2.06, -3.56, 15.95], [-2.06, -1.19, 17.59], [-4.11, -4.75, 17.59], [2.06, -3.56, 19.23], [-2.06, -3.56, 19.23], [0.0, -2.37, 20.88], [-2.06, -5.94, 20.88], [2.06, -3.56, 22.52], [-2.06, -3.56, 22.52], [-2.06, -1.19, 24.16], [-4.11, -4.75, 24.16], [-4.06, -7.05, 25.95], [-2.0, -3.61, 26.04], [0.04, -2.39, 27.74], [-2.16, -5.91, 27.74], [0.92, -3.42, 30.22], [-2.09, -2.42, 29.52], [-4.1, -4.13, 30.75], [1.77, -13.22, 7.36], [0.22, -14.12, 9.35], [1.64, -10.92, 8.9], [2.08, -8.29, 10.56], [-0.0, -11.87, 11.08], [6.08, -10.74, 12.63], [2.15, -10.62, 12.5], [4.11, -9.5, 14.3], [2.06, -13.06, 14.3], [0.0, 0.0, 15.95], [2.06, -10.68, 15.95], [2.06, -8.31, 17.59], [0.0, -11.87, 17.59], [0.0, 0.0, 19.23], [2.06, -10.68, 19.23], [4.11, -9.5, 20.88], [2.06, -13.06, 20.88], [0.0, 0.0, 22.52], [2.06, -10.68, 22.52], [2.06, -8.31, 24.16], [0.0, -11.87, 24.16], [-6.16, -3.57, 26.03], [2.1, -10.68, 25.85], [4.17, -9.59, 28.1], [2.03, -12.94, 27.54], [4.4, -10.17, 30.93], [1.84, -10.81, 29.42], [-0.65, -9.37, 30.9], [4.83, -11.45, 42.9], [3.07, -8.87, 42.78], [5.1, -9.37, 43.04], [1.3, -9.9, 42.79], [-0.38, -11.05, 42.38], [0.82, -13.58, 42.27], [2.18, -11.29, 41.43], [-2.44, -3.2, 41.3], [-1.93, -1.12, 41.03], [-4.23, -4.26, 41.07], [0.12, -1.79, 40.82], [4.7, -9.72, 40.75], [-4.88, -2.83, 39.62], [-0.25, -10.85, 39.58], [1.79, -11.46, 39.36], [4.07, -8.32, 39.29], [2.23, -9.4, 39.06], [-2.36, -1.37, 39.02], [4.96, -9.62, 37.9], [0.36, -1.59, 37.86], [0.81, -13.77, 37.59], [-1.47, -2.66, 37.6], [-3.31, -3.72, 37.34], [1.34, -11.71, 37.29], [-2.16, -1.26, 36.17], [2.5, -9.23, 36.12], [4.51, -9.9, 35.86], [0.66, -10.3, 35.89], [-1.16, -11.38, 35.62], [-5.79, -3.36, 35.58], [1.55, -11.59, 34.46], [-3.04, -3.59, 34.4], [-2.58, -1.52, 34.11], [-4.9, -4.64, 34.16], [-0.55, -2.17, 33.9], [4.16, -10.17, 33.81], [0.62, -13.75, 32.88], [-0.9, -11.39, 32.83], [1.08, -11.81, 32.24], [3.43, -8.69, 32.35], [1.69, -9.78, 32.33], [3.03, -12.47, 32.16], [1.74, -6.11, 42.9], [-0.02, -3.53, 42.78], [2.02, -4.03, 43.04], [-1.79, -4.56, 42.79], [-3.46, -5.7, 42.38], [-2.27, -8.24, 42.27], [-0.9, -5.95, 41.43], [0.65, -8.54, 41.3], [1.16, -6.46, 41.03], [-1.15, -9.6, 41.07], [3.2, -7.13, 40.82], [1.62, -4.38, 40.75], [-1.8, -8.17, 39.62], [-3.33, -5.51, 39.58], [-1.29, -6.12, 39.36], [0.98, -2.98, 39.29], [-0.86, -4.06, 39.06], [0.72, -6.72, 39.02], [1.87, -4.28, 37.9], [3.45, -6.93, 37.86], [-2.27, -8.42, 37.59], [1.62, -8.0, 37.6], [-0.23, -9.06, 37.34], [-1.75, -6.37, 37.29], [0.92, -6.6, 36.19], [-0.58, -3.9, 36.12], [1.43, -4.55, 35.85], [-2.43, -4.95, 35.89], [-4.26, -6.03, 35.64], [-2.71, -8.69, 35.56], [-1.55, -6.22, 34.44], [0.02, -8.91, 34.4], [0.51, -6.84, 34.15], [-1.81, -9.98, 34.13], [2.55, -7.52, 33.91], [1.03, -4.77, 33.8], [-2.46, -8.4, 32.87], [-4.0, -5.99, 32.82], [-2.02, -6.4, 32.23], [0.31, -3.34, 32.34], [-1.51, -4.31, 32.27], [-0.07, -7.02, 32.22]], "relaxed_positions_A": [[-0.29, -9.66, 7.36], [-1.84, -10.56, 9.35], [-0.41, -7.35, 8.9], [0.02, -4.73, 10.56], [-2.06, -8.31, 11.08], [4.02, -7.17, 12.63], [0.09, -7.06, 12.5], [2.06, -5.94, 14.3], [0.0, -9.5, 14.3], [4.11, -7.12, 15.95], [0.0, -7.12, 15.95], [0.0, -4.75, 17.59], [-2.06, -8.31, 17.59], [4.11, -7.12, 19.23], [0.0, -7.12, 19.23], [2.06, -5.94, 20.88], [0.0, -9.5, 20.88], [4.11, -7.12, 22.52], [0.0, -7.12, 22.52], [0.0, -4.75, 24.16], [-2.06, -8.31, 24.16], [4.13, -7.11, 25.71], [-0.15, -7.08, 25.79], [2.02, -5.96, 27.2], [0.08, -9.52, 27.38], [3.96, -6.97, 28.76], [-0.01, -7.05, 28.85], [1.98, -5.77, 30.7], [-2.34, -6.1, 7.36], [-3.9, -7.0, 9.35], [-2.47, -3.79, 8.9], [4.14, -11.86, 10.56], [-4.12, -4.75, 11.08], [1.96, -3.61, 12.63], [-1.96, -3.5, 12.5], [0.0, -2.37, 14.3], [-2.06, -5.94, 14.3], [2.06, -3.56, 15.95], [-2.06, -3.56, 15.95], [-2.06, -1.19, 17.59], [-4.11, -4.75, 17.59], [2.06, -3.56, 19.23], [-2.06, -3.56, 19.23], [0.0, -2.37, 20.88], [-2.06, -5.94, 20.88], [2.06, -3.56, 22.52], [-2.06, -3.56, 22.52], [-2.06, -1.19, 24.16], [-4.11, -4.75, 24.16], [-4.09, -7.04, 25.9], [-1.98, -3.58, 26.02], [0.03, -2.41, 27.72], [-2.09, -5.95, 27.59], [0.6, -3.36, 30.27], [-2.09, -2.57, 29.55], [-4.14, -4.16, 30.66], [1.77, -13.22, 7.36], [0.22, -14.12, 9.35], [1.64, -10.92, 8.9], [2.08, -8.29, 10.56], [-0.0, -11.87, 11.08], [6.08, -10.74, 12.63], [2.15, -10.62, 12.5], [4.11, -9.5, 14.3], [2.06, -13.06, 14.3], [0.0, 0.0, 15.95], [2.06, -10.68, 15.95], [2.06, -8.31, 17.59], [0.0, -11.87, 17.59], [0.0, 0.0, 19.23], [2.06, -10.68, 19.23], [4.11, -9.5, 20.88], [2.06, -13.06, 20.88], [0.0, 0.0, 22.52], [2.06, -10.68, 22.52], [2.06, -8.31, 24.16], [0.0, -11.87, 24.16], [-6.2, -3.57, 26.07], [2.15, -10.68, 25.85], [4.17, -9.58, 28.09], [2.08, -12.93, 27.5], [4.34, -10.13, 30.96], [1.99, -10.92, 29.49], [-0.65, -9.33, 30.77], [4.8, -11.46, 42.82], [3.04, -8.88, 42.7], [5.07, -9.38, 42.96], [1.27, -9.91, 42.71], [-0.41, -11.05, 42.3], [0.79, -13.59, 42.19], [2.15, -11.3, 41.35], [-2.47, -3.21, 41.22], [-1.96, -1.13, 40.95], [-4.26, -4.27, 40.99], [0.09, -1.8, 40.74], [4.67, -9.73, 40.67], [-4.92, -2.83, 39.54], [-0.28, -10.86, 39.5], [1.76, -11.47, 39.28], [4.04, -8.33, 39.21], [2.2, -9.41, 38.98], [-2.39, -1.38, 38.94], [4.93, -9.63, 37.82], [0.33, -1.59, 37.78], [0.78, -13.77, 37.51], [-1.5, -2.67, 37.52], [-3.34, -3.72, 37.26], [1.31, -11.72, 37.21], [-2.19, -1.23, 36.1], [2.47, -9.22, 36.04], [4.5, -9.89, 35.77], [0.64, -10.3, 35.8], [-1.18, -11.37, 35.52], [-5.79, -3.35, 35.47], [1.56, -11.58, 34.37], [-3.05, -3.57, 34.32], [-2.58, -1.52, 34.02], [-4.89, -4.63, 34.06], [-0.54, -2.16, 33.84], [4.16, -10.18, 33.73], [0.59, -13.74, 32.77], [-0.89, -11.37, 32.73], [1.07, -11.81, 32.15], [3.43, -8.68, 32.24], [1.68, -9.78, 32.24], [3.03, -12.42, 32.05], [1.71, -6.11, 42.82], [-0.05, -3.54, 42.7], [1.99, -4.04, 42.96], [-1.82, -4.57, 42.71], [-3.49, -5.71, 42.3], [-2.3, -8.25, 42.19], [-0.93, -5.96, 41.35], [0.62, -8.55, 41.22], [1.13, -6.47, 40.95], [-1.18, -9.61, 40.99], [3.17, -7.14, 40.74], [1.59, -4.38, 40.67], [-1.83, -8.18, 39.54], [-3.36, -5.52, 39.5], [-1.32, -6.12, 39.28], [0.95, -2.98, 39.21], [-0.89, -4.06, 38.98], [0.69, -6.72, 38.94], [1.84, -4.28, 37.82], [3.42, -6.94, 37.78], [-2.3, -8.43, 37.51], [1.59, -8.01, 37.52], [-0.26, -9.07, 37.26], [-1.78, -6.38, 37.21], [0.89, -6.58, 36.09], [-0.6, -3.89, 36.05], [1.42, -4.55, 35.75], [-2.44, -4.95, 35.8], [-4.26, -6.01, 35.55], [-2.7, -8.69, 35.47], [-1.54, -6.24, 34.37], [0.02, -8.9, 34.34], [0.52, -6.85, 34.04], [-1.81, -9.98, 34.05], [2.56, -7.54, 33.79], [1.04, -4.8, 33.72], [-2.47, -8.4, 32.78], [-3.98, -6.01, 32.73], [-2.0, -6.39, 32.15], [0.32, -3.32, 32.32], [-1.51, -4.29, 32.19], [-0.08, -7.02, 32.12]], "largest_force_eV_per_A": 0.079}, "notes_on_the_results": {"warnings": ["MnTe's bare levels, and so the dipole, are those of its partly filled plane, and may be far from a real surface's. So may the line-up, where the crystals hardly bond.", "The Fermi level has reached r²SCAN's own valence band, whose carriers hold it back, so the barriers are less sure. The edges are read just behind the relaxed atoms.", "The joined cell has rearranged, moving an atom of Mn in MnTe by 2.7 Å, and another search could end elsewhere.", "The crystals have begun to react or mix, and the values include that. These atoms have lost at least half of their shortest bonds to their own crystal, and are bonded to the other: 1 Mn of MnTe (from Te to C)."]}, "run_times": ["structure search with the learned potential PET-MAD and D3 (168 atoms): 572 s on 16 vCPUs (AMD EPYC).", "r²SCAN+rVV10 potentials and edges of a bulk crystal in our DFT code (4 atoms): 6 s on 16 vCPUs (AMD EPYC).", "HSE06 band edges of a bulk crystal in our DFT code (4 atoms): 14 s on 16 vCPUs (AMD EPYC).", "r²SCAN+rVV10 relaxation of a slab in our DFT code, 10 runs (84 to 168 atoms): 81 to 4,510 s each on 16 vCPUs (AMD EPYC, Intel Xeon).", "r²SCAN+rVV10 single point of a slab in our DFT code, 3 runs (168 atoms): 287 to 1,191 s each on 60 vCPUs (AMD EPYC, Intel Xeon).", "r²SCAN+rVV10 single point of a slab in our DFT code, 4 runs (84 atoms): 30 to 203 s each on 16 vCPUs (AMD EPYC)."]}